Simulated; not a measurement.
{"reaction": "Nb(CH3)3Cl2 + Si2H6 → NbH(CH3)3Cl + SiH3SiH2Cl", "what": "Exchange of ligands in the gas: Cl on Nb changes places with H on the Si of Si2H6.", "about": "One reaction of two uncharged molecules in the gas. The first is a precursor for atomic layer or chemical vapour deposition, a fragment of one or the product of its earlier exchanges, and the other a co-reactant, etchant, by-product or radical that it may meet. Such reactions run where doses overlap, and are only analogues of those on a surface. The reaction was listed by rule, so the same pair may react faster in another way, and its molecules may never have been made. Each is taken as a monomer, though some, such as BH3 and many of Al's, dimerise. Formulas show which atoms are joined, and no multiple bonds.", "method": {"program": "PySCF 2.15.1, in Gaussian basis sets with density fitting. Elements beyond Kr have scalar-relativistic core potentials, and lighter ones no relativity.", "search": "The learned potential OrbMol-v2 searched each molecule's shapes, conformers and spins. It sought the path from random guesses with the bonds half made, and by drawing the free molecules together, and followed each saddle down on both sides. Isomers of one complex are taken to interconvert freely.", "structures": "The lowest few forms of each molecule and the lowest path's saddles were relaxed in ωB97X-D3(BJ), in def2-TZVP with def2-SVP on C and H. So were that path's intermediates, and the reactants' complex and the deepest one where the potential binds them by over 34 kJ/mol, in one whole spin. That functional also gave the harmonic vibrations (by finite differences), the dipoles, the Mayer bond orders and the Hirshfeld charges, whose free atoms are spherical, spin-restricted Hartree–Fock ones.", "energies": "Single points on those structures in def2-TZVPD, with no counterpoise correction. ωB97M-V is the main method, and each molecule has the spin that is lowest in it. Open shells are unrestricted, and so is a singlet saddle, pair's complex or molecule with a partly filled d shell, where ωB97X-D3(BJ) finds that lower. Those states were tested for stability only in that functional, from which the others start. The d⁰ molecules of Cr, Ru and Os were tested too, unless a doubt says otherwise, but are taken as open shells only where all four functionals prefer that by 8 kJ/mol or more, since exact exchange favours it. Other singlet molecules are restricted and untested. r²SCAN has no exact exchange, and usually puts barriers too low. Spin–orbit coupling is left out, but for the levels of free O, OH and halogen atoms, which are from separate first-order PBE0 runs in our DFT code.", "CCSD(T)": "On restricted Hartree–Fock orbitals with a frozen core, in def2-TZVPP, plus MP2's change on going to def2-QZVPP. It isn't extrapolated to a complete basis. Transition metals' outer s and p shells, and the d shells of Ga to Br and In to I, are correlated in these valence bases with no counterpoise correction, which overbinds their saddles and complexes (by up to 26 kJ/mol, or 39%, in a few tests in MP2).", "thermal_terms": "Ideal gases at 1 bar, of rigid rotors with unscaled harmonic vibrations, each in one conformer. The entropy of modes under about 100 cm⁻¹ is damped by Grimme's formula. All the methods share these terms.", "rates": "Transition-state theory from the free reactants over each saddle, with Eckart's tunnelling. That is in series with their meeting, as hard spheres 5 Å across, and with the products' parting, by detailed balance with such a meeting (or for a single product, with its falling apart at kT/h). They're forward rates, in the limit of high pressure, with any complex in a steady state. An error of 10 kJ/mol changes one eightfold at 300 °C. The shared entropies' error can be tenfold too, and isn't in the spread."}, "known_errors": ["Against measurements on small molecules, ωB97M-V missed three of our five marks. Its reaction enthalpies are off by 7 kJ/mol on average (8%) in 27 cases with no transition metal, which passed, and by 20 (24%) in 14 with one, which missed. Its 16 rates of abstraction are off threefold on average, which passed. Its 12 other rates are off twentyfold, and their changes between like cases by 106%, which missed. The worst are its only two of transition metals: Ti(NMe2)4 with NH3 is ten million times too slow, for no known reason, and Fe(CO)4 with H2, which changes spin, 20,000 times too fast. Its 20 activation energies are off by 7 kJ/mol (42%), which missed. In that order CCSD(T), which lacks that Ti case, is off by 6%, 16%, elevenfold, eightfold and 21%. Four more cases have no calculated rate. Nearly all the rates are of silanes and germanes, and none is of Mo, W, Ru, Rh or Ir, nor of an exchange between centres, a silylation, an addition to an oxo or a transfer of O.", "In 47 random cases with a rate, most of them small, a separate search from other random starts gave one over ten times higher in 1 (2%), by 300,000 times, and over ten times lower in 2.", "DFT refines only the potential's lowest saddle for a stage, unless that fails. "], "molecules": {"Nb(CH3)3Cl2": {"spin": "singlet", "reacting_bonds": ["Nb–Cl 2.32 Å, order 1.15"], "charges_e": ["Nb +0.79"], "dipole_D": 0.05, "symmetry_number": 6}, "Si2H6": {"spin": "singlet", "reacting_bonds": ["Si–H 1.49 Å, order 0.95"], "charges_e": ["Si +0.20"], "dipole_D": 0.0, "symmetry_number": 6}, "NbH(CH3)3Cl": {"spin": "singlet", "reacting_bonds": ["Nb–H 1.72 Å, order 0.94"], "charges_e": ["Nb +0.75"], "dipole_D": 1.28, "symmetry_number": 1}, "SiH3SiH2Cl": {"spin": "singlet", "reacting_bonds": ["Si–Cl 2.06 Å, order 1.11"], "charges_e": ["Si +0.25"], "dipole_D": 1.44, "symmetry_number": 1}}, "reaction_enthalpy_at_298_K_kJ_mol": {"ωB97M-V": 74.9, "PW6B95-D3(BJ)": 83.1, "PBE0-D3(BJ)": 79.3, "r²SCAN-D4": 87.7, "CCSD(T)": 84.1, "range": "12.8 kJ/mol, 16% of their mean size", "signs": "agree"}, "of_which_zero_point_kJ_mol": 0.6, "reaction_entropy_at_298_K_J_mol_K": 22.5, "ωB97M-V_reaction_free_energy_at_1_bar_kJ_mol": {"100 °C": 65.7, "200 °C": 62.4, "300 °C": 58.8, "400 °C": 55.1}, "paths": [{"whole_spin": "singlet", "tries": 128, "path": "The lowest found. A lower one may exist.", "stages": [{"saddle_between": "the reactants' complex and the products' complex, by descents on the potential, whose saddle is like this one", "imaginary_mode_cm-1": "149i", "enthalpy_over_the_free_reactants_at_298_K_kJ_mol": {"ωB97M-V": 98.3, "PW6B95-D3(BJ)": 89.0, "PBE0-D3(BJ)": 86.6, "r²SCAN-D4": 95.2, "range": "11.7 kJ/mol, 13% of their mean size", "signs": "agree"}, "of_which_zero_point_kJ_mol": 9.2, "entropy_at_298_K_J_mol_K": -171.7, "parting": ["Nb–Cl 2.57 Å, order 0.61", "Si–H 1.63 Å, order 0.41"], "forming": ["Nb–H 1.82 Å, order 0.47", "Si–Cl 2.33 Å, order 0.62"], "other_bonds_between_the_two": ["Nb–Si 3.21 Å, order 0.22"], "charge_on_the_first_reactants_atoms_e": 0.06, "structure_Å": "Nb 0.00 0.00 0.00; C 1.87 0.76 0.68; H 1.86 1.83 0.43; H 2.78 0.30 0.25; H 1.89 0.64 1.78; C -1.57 1.33 0.59; H -1.57 2.18 -0.11; H -2.55 0.83 0.54; H -1.42 1.70 1.62; C -0.57 -1.82 -1.01; H -1.44 -1.52 -1.62; H 0.22 -2.19 -1.68; H -0.89 -2.64 -0.34; Cl 0.31 0.93 -2.07; Cl -0.94 -1.02 2.17; Si 1.95 -3.89 0.39; H 0.96 -4.70 -0.37; H 2.82 -4.83 1.15; H 2.78 -3.13 -0.58; Si 0.90 -2.42 1.90; H 1.91 -1.74 2.74; H 0.15 -3.38 2.77; H 1.02 -1.34 0.69"}]}], "rates": {"°C": [100, 200, 300, 400], "log10_rate_constant_cm3_per_molecule_and_s": {"ωB97M-V": [-29.1, -26.0, -23.9, -22.5], "PW6B95-D3(BJ)": [-27.8, -25.0, -23.1, -21.7], "PBE0-D3(BJ)": [-27.5, -24.7, -22.9, -21.6], "r²SCAN-D4": [-28.7, -25.7, -23.7, -22.2], "range": [1.6, 1.3, 1.0, 0.9]}, "ωB97M-V_log10_chance_per_collision": [-19.6, -16.6, -14.5, -13.1], "ωB97M-V_limited_at_300_°C_by": "a saddle", "ωB97M-V_tunnelling_factor_at_the_highest_saddle": [1.0, 1.0, 1.0, 1.0]}, "run_times": ["search over shapes, conformers and spins, with the learned potential OrbMol-v2, 4 runs (8 to 15 atoms): 12 to 43 s each on 4 vCPUs (AMD EPYC, Intel Xeon).", "ωB97X-D3(BJ) relaxations and vibrations, and single points in four functionals, in PySCF, 2 runs (15 atoms): 662 to 761 s each on 8 vCPUs (AMD EPYC, Intel Xeon).", "ωB97X-D3(BJ) relaxations and vibrations, and single points in four functionals, in PySCF, 2 runs (8 atoms): 60 to 114 s each on 4 vCPUs (AMD EPYC, Intel Xeon).", "search for a reaction's path, with the learned potential OrbMol-v2, 2 runs (23 atoms): 729 to 829 s each on 16 vCPUs (AMD EPYC).", "ωB97X-D3(BJ) saddle search and vibrations, and single points in four functionals, in PySCF (23 atoms): 1,567 s on 16 vCPUs (Intel Xeon).", "CCSD(T) in a triple-zeta basis, and MP2 in that and a quadruple-zeta one, in PySCF, 2 runs (15 atoms): 1,477 to 2,659 s each on 16 vCPUs (AMD EPYC, Intel Xeon).", "CCSD(T) in a triple-zeta basis, and MP2 in that and a quadruple-zeta one, in PySCF, 2 runs (8 atoms): 59 to 179 s each on 4 vCPUs (AMD EPYC)."]}